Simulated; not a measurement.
{"material": "P6₃/mmc Pt₂B(0001) on P6₃/mmc CuAlO₂(11-20)", "family": "metals on semiconductors and insulators", "design": {"substrate": "CuAlO2 P6_3/mmc", "film": "Pt2B", "fit": 1}, "method": "One abrupt interface between two stoichiometric slabs in vacuum, at 0 K, with the film strained to the substrate. Indices are on the axes of each space group's standard setting. Each crystal was relaxed beforehand in r²SCAN+rVV10 in VASP. The learned potential PET-MAD ranked its faces and endings, and with D3 chose the arrangement, and but for magnetic metals and some other magnets set the film's thinning and inner displacements and each slab's far face, which DFT holds as they are. r²SCAN+rVV10 in our DFT code (PAW, 480 eV, dipole correction) relaxed up to 6 Å on each side of the interface, and the same atoms of each slab alone, for up to three pairs of endings. The values are those of the pair with the highest work of separation less the cost of its two cuts, which is the potential's less what the bare slabs gain in DFT. Band edges are those of the unstrained bulk crystals in HSE06, plus any spin–orbit shift from r²SCAN in VASP, lined up by the atoms' potentials in each slab's middle, and followed to the interface along any field there.", "check_against_measurements": {"summary": "The barriers were compared with published measurements on 249 pairs, whatever face was measured and with a pair's two barriers related by its measured gap, and were 0.45 eV off for electrons and 0.53 for holes (root mean square), with the largest misses on wide gaps. Their differences between two substrates under one metal beat predicting none, though for electrons only narrowly without the gaps of over 5 eV, but those between two metals on one substrate didn't: they were 0.44 eV off against 0.38, though 70% of those measured at 0.2 eV or more had the right sign. The works were compared with those of 62 pairs, mostly from liquid drops on ceramics or glass and then raised by 28% (the median by which the solid metals' calculated surface energies exceed their liquids' measured surface tensions), and were 0.76 J/m² too high on average, most of all on nitrides, SiC and diamond, and their differences were worse than predicting none (1.04 against 0.54 J/m²). The dipole is unchecked. Where two metals' barriers were calculated to differ by 0.65 eV or more, the measured difference was typically a third of that, so a ranking of metals is the calculation's, and may not hold in real contacts. The 25 electron barriers that were calculated at 0.6 eV or less, with 1.5 eV or more for holes, were 0.5 eV too low on average. About a fifth of the library was added after this comparison: most of its magnets, ordered alloys and semimetals, every crystal of over 24 atoms, and those with Pr, Nd or a noble gas. Eleven electron barriers with those metals, seven of them Cr's, were then 0.77 eV off, or 0.43 without Cr on BN, which was 2.2 eV too low. Three more were stopped unfinished.", "properties": {"electron barrier": {"bar": "missed, with an error in a change of substrate of 0.63 eV, against a bar of 0.40 and 1.31 for predicting no change", "least_change_taken_as_resolved": "0.65 eV"}, "hole barrier": {"bar": "missed, with an error in a change of substrate of 0.80 eV, against a bar of 0.40 and 1.71 for predicting no change", "least_change_taken_as_resolved": "0.8 eV"}}, "failed": {"a barrier's change between two metals on one substrate": "an error of 0.44 eV, against a bar of 0.40 and 0.38 for predicting no change", "work of separation": "an error in a change of 1.04 J/m², against a bar of 0.45 and 0.54 for predicting no change"}}, "known_limit": "Against measurements of liquid metals on crystals with a gap, this method's works of separation did worse than predicting no change. They are those of ideal, clean faces, and can be many times the measured ones, above all on diamond, SiC and nitrides.", "warnings": ["Nothing tests how far the two crystals would react in time, or whether this interface could be grown. Other faces, endings or oxygen contents can give very different values."], "substrate": {"formula": "CuAlO2", "space_group": "P6_3/mmc", "lattice_lengths_A": [2.834, 2.834, 11.297], "face": "(11-20)", "cells_in_the_ending": 1, "outer_planes_before_relaxing": "Cu₂Al₂O₄, Cu₂Al₂O₄ at 1.4 Å, Cu₂Al₂O₄ at 2.8 Å", "on_the_relaxed_bare_face": "each element's outermost atom lies at a depth of 0.0 Å for O, 0.1 Å for Cu and 0.3 Å for Al", "hse06_gap_eV": 3.5, "r2scan_rvv10_gap_without_spin_orbit_coupling_eV": 2.26, "spin_orbit_coupling_included": true, "bare_ionisation_energy_eV": 5.6, "bare_electron_affinity_eV": 2.09}, "film": {"formula": "Pt2B", "space_group": "P6_3/mmc", "lattice_lengths_A": [2.923, 2.923, 10.326], "face": "(0001)", "cells_in_the_ending": 1, "outer_planes_before_relaxing": "Pt, B at 1.4 Å, Pt at 2.8 Å", "on_the_relaxed_bare_face": "each element's outermost atom lies at a depth of 0.0 Å for Pt and 1.4 Å for B", "note": "The lattice lengths are the unstrained crystal's, and the bare levels the strained film's.", "bare_work_function_eV": 5.37}, "fit": "8 cells of Pt₂B(0001) on 1 of CuAlO₂(11-20), with [1-100] along [1-100], in 55.4 Å² and 176 atoms; the film is strained by −3.1% and −3.4% in the plane and +4.0% along its normal", "values": {"electron_barrier_eV": 2.32, "hole_barrier_eV": 1.18, "work_of_separation_J_per_m2": 1.48, "shortest_distance_across_A": 2.52, "interface_dipole_eV": 0.95}, "standard_errors": {}, "definitions": {"electron_barrier_eV": "The substrate's conduction edge less the Fermi level.", "hole_barrier_eV": "The Fermi level less the substrate's valence edge.", "work_of_separation_J_per_m2": "The energy to part the interface into two relaxed slabs, with the film still strained.", "shortest_distance_across_A": "The shortest distance between an atom of the substrate and one of the film.", "interface_dipole_eV": "How far joining raises the film's levels against the substrate's, from where a common vacuum level puts them."}, "search": ["the learned potential PET-MAD, with D3's dispersion, relaxed 32 placings, and has a work of separation of 1.45 J/m² for this one", "CuAlO₂ ends, before relaxing and in one cell of its face, in Cu₂Al₂O₄, Cu₂Al₂O₄ at 1.4 Å, Cu₂Al₂O₄ at 2.8 Å", "Pt₂B ends, before relaxing and in one cell of its face, in Pt, B at 1.4 Å, Pt at 2.8 Å"], "other_endings": [], "bonding": "shortest distance across 2.52 Å (Pt–O, the film's atom first); contacts within 1.17 times their covalent radii and 0.7 Å of both atoms' shortest: Pt–Al 3.6 per nm² at 2.52 Å, Pt–Cu 10.8 per nm² at 2.73–2.91 Å", "structure": {"cell_A": [[4.908, 0.0, 0.0], [0.0, 11.297, 0.0], [0.0, 0.0, 46.08]], "symbols": "Cu Cu Al Al O O O O Cu Cu Al Al O O O O Cu Cu Al Al O O O O Cu Cu Al Al O O O O Cu Cu Al Al O O O O Cu Cu Al Al O O O O Cu Cu Al Al O O O O Cu Cu Al Al O O O O Cu Cu Al Al O O O O Cu Cu Al Al O O O O Cu Cu Al Al O O O O Cu Cu Al Al O O O O Cu Cu Al Al O O O O Pt B Pt Pt B Pt Pt B Pt Pt B Pt Pt B Pt Pt B Pt Pt B Pt Pt B Pt Pt B Pt Pt B Pt Pt B Pt Pt B Pt Pt B Pt Pt B Pt Pt B Pt Pt B Pt Pt B Pt Pt B Pt Pt B Pt Pt B Pt Pt B Pt Pt B Pt Pt B Pt Pt B Pt", "substrate_atoms": 104, "positions_from_the_learned_potential_A": [[3.48, 2.82, 6.6], [1.43, 8.47, 6.6], [0.0, 11.29, 6.79], [0.0, 5.64, 6.79], [3.46, 0.96, 6.53], [1.45, 10.33, 6.54], [1.45, 6.6, 6.53], [3.46, 4.68, 6.53], [0.85, 2.82, 8.07], [4.05, 8.47, 8.07], [2.45, 11.3, 7.87], [2.45, 5.65, 7.87], [0.88, 0.99, 8.02], [4.03, 10.31, 8.02], [4.03, 6.63, 8.02], [0.87, 4.66, 8.02], [3.29, 2.82, 9.41], [1.62, 8.47, 9.41], [4.91, 11.3, 9.46], [4.91, 5.65, 9.46], [3.29, 0.96, 9.4], [1.62, 10.34, 9.4], [1.62, 6.61, 9.4], [3.28, 4.69, 9.4], [0.82, 2.82, 10.85], [4.09, 8.47, 10.85], [2.45, 0.0, 10.81], [2.45, 5.65, 10.81], [0.82, 0.97, 10.85], [4.09, 10.33, 10.85], [4.09, 6.62, 10.85], [0.82, 4.68, 10.85], [3.27, 2.82, 12.26], [1.64, 8.47, 12.26], [4.91, 0.0, 12.26], [4.91, 5.65, 12.26], [3.27, 0.96, 12.26], [1.64, 10.33, 12.26], [1.64, 6.61, 12.26], [3.27, 4.69, 12.26], [0.82, 2.82, 13.67], [4.09, 8.47, 13.67], [2.45, 0.0, 13.67], [2.45, 5.65, 13.67], [0.82, 0.96, 13.67], [4.09, 10.33, 13.67], [4.09, 6.61, 13.67], [0.82, 4.69, 13.67], [3.27, 2.82, 15.09], [1.64, 8.47, 15.09], [4.91, 0.0, 15.09], [4.91, 5.65, 15.09], [3.27, 0.96, 15.09], [1.64, 10.33, 15.09], [1.64, 6.61, 15.09], [3.27, 4.69, 15.09], [0.82, 2.82, 16.51], [4.09, 8.47, 16.51], [2.45, 0.0, 16.51], [2.45, 5.65, 16.51], [0.82, 0.96, 16.51], [4.09, 10.33, 16.51], [4.09, 6.61, 16.51], [0.82, 4.69, 16.51], [3.27, 2.82, 17.92], [1.64, 8.47, 17.92], [4.91, 0.0, 17.92], [4.91, 5.65, 17.92], [3.27, 0.96, 17.92], [1.64, 10.33, 17.92], [1.64, 6.61, 17.92], [3.27, 4.69, 17.92], [0.82, 2.82, 19.35], [4.09, 8.47, 19.35], [2.45, 0.0, 19.36], [2.45, 5.65, 19.35], [0.82, 0.97, 19.34], [4.09, 10.33, 19.34], [4.09, 6.62, 19.34], [0.82, 4.68, 19.34], [3.28, 2.82, 20.77], [1.63, 8.47, 20.77], [0.0, 0.0, 20.76], [4.91, 5.65, 20.76], [3.28, 0.96, 20.75], [1.63, 10.34, 20.75], [1.63, 6.61, 20.75], [3.28, 4.69, 20.75], [0.83, 2.83, 22.19], [4.09, 8.47, 22.17], [2.45, 0.0, 22.24], [2.45, 5.65, 22.24], [0.84, 0.98, 22.19], [4.07, 10.32, 22.19], [4.07, 6.63, 22.19], [0.84, 4.67, 22.19], [3.37, 2.83, 23.6], [1.56, 8.47, 23.59], [0.0, 11.3, 23.54], [0.0, 5.66, 23.54], [3.37, 0.99, 23.51], [1.54, 10.3, 23.5], [1.54, 6.65, 23.5], [3.37, 4.66, 23.51], [2.57, 7.08, 39.55], [1.75, 8.5, 38.13], [2.57, 7.09, 36.63], [1.75, 8.5, 34.19], [2.57, 7.09, 32.74], [1.75, 8.5, 31.29], [2.55, 7.09, 28.87], [1.77, 8.5, 27.35], [2.61, 7.09, 25.92], [2.57, 9.91, 39.55], [1.75, 0.02, 38.13], [2.57, 9.91, 36.63], [1.75, 0.03, 34.19], [2.57, 9.91, 32.74], [1.75, 0.03, 31.29], [2.55, 9.91, 28.87], [1.81, 0.04, 27.39], [2.61, 9.91, 25.92], [0.12, 8.49, 39.55], [4.21, 9.91, 38.13], [0.12, 8.5, 36.63], [4.2, 9.91, 34.19], [0.11, 8.5, 32.74], [4.2, 9.91, 31.29], [0.1, 8.5, 28.84], [4.15, 9.86, 27.37], [0.15, 8.5, 25.92], [2.57, 1.43, 39.55], [1.75, 2.85, 38.13], [2.57, 1.44, 36.63], [1.75, 2.85, 34.19], [2.57, 1.44, 32.74], [1.75, 2.85, 31.29], [2.59, 1.44, 28.86], [1.74, 2.85, 27.32], [2.54, 1.45, 25.93], [0.12, 0.02, 39.55], [4.21, 1.44, 38.13], [0.12, 0.03, 36.63], [4.2, 1.44, 34.19], [0.11, 0.03, 32.74], [4.2, 1.44, 31.29], [0.11, 0.02, 28.84], [4.19, 1.49, 27.39], [0.11, 0.03, 26.06], [2.57, 4.26, 39.55], [1.75, 5.67, 38.13], [2.57, 4.27, 36.63], [1.75, 5.68, 34.19], [2.57, 4.26, 32.74], [1.75, 5.68, 31.29], [2.59, 4.26, 28.86], [1.81, 5.66, 27.39], [2.53, 4.25, 25.92], [0.12, 2.84, 39.55], [4.21, 4.26, 38.13], [0.12, 2.85, 36.63], [4.2, 4.26, 34.19], [0.11, 2.85, 32.74], [4.2, 4.26, 31.29], [0.14, 2.85, 28.84], [4.19, 4.21, 27.39], [0.09, 2.85, 25.88], [0.12, 5.67, 39.55], [4.21, 7.09, 38.13], [0.12, 5.68, 36.63], [4.2, 7.09, 34.19], [0.11, 5.68, 32.74], [4.2, 7.09, 31.29], [0.12, 5.68, 28.84], [4.15, 7.15, 27.37], [0.11, 5.66, 26.06]], "relaxed_positions_A": [[3.48, 2.82, 6.6], [1.43, 8.47, 6.6], [0.0, 11.29, 6.79], [0.0, 5.64, 6.79], [3.46, 0.96, 6.53], [1.45, 10.33, 6.54], [1.45, 6.6, 6.53], [3.46, 4.68, 6.53], [0.85, 2.82, 8.07], [4.05, 8.47, 8.07], [2.45, 11.3, 7.87], [2.45, 5.65, 7.87], [0.88, 0.99, 8.02], [4.03, 10.31, 8.02], [4.03, 6.63, 8.02], [0.87, 4.66, 8.02], [3.29, 2.82, 9.41], [1.62, 8.47, 9.41], [4.91, 11.3, 9.46], [4.91, 5.65, 9.46], [3.29, 0.96, 9.4], [1.62, 10.34, 9.4], [1.62, 6.61, 9.4], [3.28, 4.69, 9.4], [0.82, 2.82, 10.85], [4.09, 8.47, 10.85], [2.45, 0.0, 10.81], [2.45, 5.65, 10.81], [0.82, 0.97, 10.85], [4.09, 10.33, 10.85], [4.09, 6.62, 10.85], [0.82, 4.68, 10.85], [3.27, 2.82, 12.26], [1.64, 8.47, 12.26], [4.91, 0.0, 12.26], [4.91, 5.65, 12.26], [3.27, 0.96, 12.26], [1.64, 10.33, 12.26], [1.64, 6.61, 12.26], [3.27, 4.69, 12.26], [0.82, 2.82, 13.67], [4.09, 8.47, 13.67], [2.45, 0.0, 13.67], [2.45, 5.65, 13.67], [0.82, 0.96, 13.67], [4.09, 10.33, 13.67], [4.09, 6.61, 13.67], [0.82, 4.69, 13.67], [3.27, 2.82, 15.09], [1.64, 8.47, 15.09], [4.91, 0.0, 15.09], [4.91, 5.65, 15.09], [3.27, 0.96, 15.09], [1.64, 10.33, 15.09], [1.64, 6.61, 15.09], [3.27, 4.69, 15.09], [0.82, 2.82, 16.51], [4.09, 8.47, 16.51], [2.45, 0.0, 16.51], [2.45, 5.65, 16.51], [0.82, 0.96, 16.51], [4.09, 10.33, 16.51], [4.09, 6.61, 16.51], [0.82, 4.69, 16.51], [3.27, 2.82, 17.92], [1.64, 8.47, 17.92], [4.91, 0.0, 17.92], [4.91, 5.65, 17.92], [3.27, 0.96, 17.92], [1.64, 10.33, 17.92], [1.64, 6.61, 17.92], [3.27, 4.69, 17.92], [0.82, 2.83, 19.34], [4.09, 8.47, 19.34], [2.46, 0.0, 19.35], [2.46, 5.65, 19.35], [0.82, 0.97, 19.34], [4.09, 10.33, 19.34], [4.09, 6.62, 19.34], [0.82, 4.68, 19.34], [3.28, 2.83, 20.76], [1.64, 8.47, 20.76], [0.01, 0.0, 20.76], [4.91, 5.65, 20.76], [3.28, 0.96, 20.76], [1.64, 10.34, 20.76], [1.63, 6.61, 20.75], [3.28, 4.69, 20.76], [0.85, 2.83, 22.16], [4.08, 8.48, 22.16], [2.46, 0.0, 22.23], [2.46, 5.66, 22.23], [0.85, 0.98, 22.19], [4.08, 10.32, 22.19], [4.08, 6.63, 22.19], [0.85, 4.67, 22.19], [3.4, 2.83, 23.54], [1.55, 8.48, 23.55], [0.02, 11.31, 23.54], [0.01, 5.65, 23.54], [3.37, 1.0, 23.52], [1.56, 10.3, 23.51], [1.56, 6.65, 23.51], [3.36, 4.66, 23.52], [2.55, 7.08, 39.54], [1.73, 8.49, 38.12], [2.55, 7.09, 36.62], [1.72, 8.5, 34.17], [2.54, 7.08, 32.72], [1.72, 8.5, 31.27], [2.5, 7.09, 28.84], [1.75, 8.5, 27.33], [2.58, 7.09, 25.87], [2.55, 9.9, 39.54], [1.73, 0.02, 38.12], [2.55, 9.91, 36.62], [1.72, 0.02, 34.17], [2.54, 9.91, 32.72], [1.72, 0.02, 31.27], [2.5, 9.9, 28.84], [1.77, 0.05, 27.37], [2.58, 9.9, 25.87], [0.09, 8.49, 39.54], [4.18, 9.91, 38.12], [0.09, 8.5, 36.62], [4.18, 9.91, 34.17], [0.09, 8.5, 32.72], [4.18, 9.91, 31.27], [0.06, 8.5, 28.81], [4.11, 9.86, 27.36], [0.14, 8.49, 25.89], [2.55, 1.43, 39.54], [1.73, 2.85, 38.12], [2.55, 1.44, 36.62], [1.72, 2.85, 34.17], [2.54, 1.44, 32.72], [1.72, 2.85, 31.27], [2.58, 1.44, 28.82], [1.73, 2.85, 27.25], [2.5, 1.44, 25.86], [0.09, 0.02, 39.54], [4.18, 1.43, 38.12], [0.09, 0.03, 36.62], [4.18, 1.44, 34.17], [0.09, 0.02, 32.72], [4.18, 1.44, 31.27], [0.09, 0.02, 28.83], [4.18, 1.48, 27.39], [0.08, 0.03, 26.06], [2.55, 4.25, 39.54], [1.73, 5.67, 38.12], [2.55, 4.26, 36.62], [1.72, 5.67, 34.17], [2.54, 4.26, 32.72], [1.72, 5.67, 31.27], [2.58, 4.25, 28.82], [1.77, 5.65, 27.37], [2.5, 4.25, 25.85], [0.09, 2.84, 39.54], [4.18, 4.26, 38.12], [0.09, 2.85, 36.62], [4.18, 4.26, 34.17], [0.09, 2.85, 32.72], [4.18, 4.26, 31.27], [0.16, 2.85, 28.82], [4.18, 4.22, 27.39], [0.03, 2.85, 25.87], [0.09, 5.67, 39.54], [4.18, 7.08, 38.12], [0.09, 5.67, 36.62], [4.18, 7.08, 34.17], [0.09, 5.67, 32.72], [4.18, 7.09, 31.27], [0.09, 5.68, 28.83], [4.11, 7.13, 27.37], [0.08, 5.66, 26.06]], "largest_force_eV_per_A": 0.031}, "run_times": ["structure search with the learned potential PET-MAD and D3 (176 atoms): 479 s on 16 vCPUs (AMD EPYC).", "r²SCAN+rVV10 potentials and edges of a bulk crystal in our DFT code (8 atoms): 6 s on 16 vCPUs (Intel Xeon).", "HSE06 band edges of a bulk crystal in our DFT code (8 atoms): 10 s on 16 vCPUs (Intel Xeon).", "r²SCAN+rVV10 relaxation of a slab in our DFT code, 3 runs (72 to 176 atoms): 115 to 692 s each on 16 vCPUs (Intel Xeon).", "r²SCAN+rVV10 single point of a slab in our DFT code (176 atoms): 449 s on 60 vCPUs (Intel Xeon).", "r²SCAN+rVV10 single point of a slab in our DFT code, 2 runs (72 to 104 atoms): 126 to 242 s each on 16 vCPUs (Intel Xeon)."]}